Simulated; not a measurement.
{"property": "binding of a point defect to a dislocation", "host": "Mo", "host_structure": "bcc", "dislocation": "1/2⟨111⟩ screw dislocation", "burgers_vector": "1/2⟨111⟩, 2.71 Å long", "line": "⟨111⟩", "defect": "P in place of Mo", "series": ["Substitutes for Mo, and its vacancy, at the 1/2⟨111⟩ screw dislocation in Mo, by defect", "P in place of Mo at the dislocations of Mo, by dislocation", "Substitutional P at the 1/2⟨111⟩ screw dislocation in bcc elements, by host"], "definition": "The defect's energy in the perfect crystal less that at its best place found at the core, each over the same cell without it, so that a positive value means attraction. The defect is defined by the atoms added and removed, and may take any shape.", "cell": "A periodic cell of 693 atoms, 8.1 Å long along the line, has two straight dislocations of opposite sign. Each lies 24 Å from the nearest other, and the cell was strained to cancel its mean normal stresses across the line, which leaves shear stresses of up to 0.2 GPa. One dislocation takes the defect.", "method": "Plane-wave PAW DFT in our DFT code, at 0 K, with no vibrations or spin–orbit coupling. Every run has a cutoff of 330 eV (the middle of its fade, and below the program's default for many elements) and Gaussian smearing of 0.25 eV. PBEsol relaxed the structures, at its own lattice. The values in r²SCAN and RPBE are single points on those, scaled to each one's own volume. Each supercell's energy follows our DFT code's search for lower electronic states, magnetic ones included. The reference is a perfect supercell of 216 atoms with the same length along the line. Forces are under 0.02 eV/Å, with the atoms over 11 Å across the line from the defect held, on a 1×1×2 k-mesh that is shifted by a quarter step. Half-shifted meshes of 2×2×6 and 3×3×8 in the two cells, run from the same moments with no new search, change PBEsol's binding by +0.17 eV, which is added to each method's value. They also decide between places within 0.08 eV.", "search": "At the core the learned potential PET-MAD made 23 relaxations, from unlike sites and from random leaps. DFT relaxed 5 structures: the lowest of those and some sites picked for their strain or bonding. The perfect crystal was searched likewise, with 1 in DFT.", "known_errors": "This kind of calculation narrowly missed its check against measurements. r²SCAN gave 9 of 13 bindings within a factor of 1.5 (median error 18%), while H in Al, N in Fe, O in Ta and Ag in Al were 36 to 70% too weak. Differences between like cases had 13 of 16 signs right, but a median error of 53%, where 50% was allowed. That covers only the hosts Al, Fe, Ni, Cu, Ag, Ta and W. In a test with embedded-atom potentials, this cell bound a vacancy 0% more strongly in W and 6% more strongly in Fe than a cell over twice as wide. In 5 DFT repeats, a line at least half as long again changed the binding by 0.015 eV (3%) on average. In 11 random cases, a search twice as wide and from another seed changed none by over 0.03 eV (3%). On nine bindings in Al, Cu, Mo and W, eight of them in smaller cells, r²SCAN in VASP differed by 0.012 eV (2%) on average, and by at most 0.035 eV (9%). On 27 in Al, Nb and Ta it differed by 0.029 eV (4%) on average, and most for Fe, whose moments differed too: by 0.12 eV (14%) in Ta, and by 0.23 eV in Nb, where our DFT code found no binding. In 58 tests of r²SCAN, PBEsol and RPBE on small cells, these settings gave forces within 0.5% of those at 600 eV with the default cores.", "binding_energy_eV": {"PBEsol": 0.9, "r²SCAN": 0.98, "RPBE": 0.92}, "agreement": "All find attraction. They span 0.08 eV, or 9% of their mean size.", "by_place": {"about": "PBEsol's binding at each unlike place that it relaxed, on the relaxations' mesh, plus the finer meshes' change of the best place's binding. So the other rows can be 0.1 eV off.", "columns": ["x from the core's middle (Å)", "y", "the clean site's volume (% over the crystal's)", "nearest atoms", "binding (eV)"], "rows": [[0.0, 1.7, 3.3, "10 Mo at 2.55–2.97 Å", 0.9], [0.0, -3.1, 1.6, "12 Mo at 2.53–3.14 Å", 0.62], [0.0, 10.4, -0.2, "14 Mo at 2.62–3.24 Å", 0.19], [-12.9, -11.8, 0.1, "14 Mo at 2.68–3.14 Å", 0.07, "between the dislocations"]]}, "structures_in_PBEsol": {"about": "Of the main states. Atoms are given in Å from the guest, with z along the line, and at the core y normal to {110}. The crystal's nearest neighbours are 2.71 Å apart. A Löwdin charge depends on its basis, and suits only a comparison of the two places.", "clean_core": {"atoms_unlike_the_crystal's_by_common_neighbour_analysis_in_2.71_ang_of_line": {"other": 3}}, "at_the_core": {"ang_from_the_core's_middle": 1.7, "clean_site's_Voronoi_volume_percent_over_the_crystal's": 3.3, "nearest_atoms": "10 Mo at 2.55–2.97 Å", "ang_off_its_site": 0.12, "host_atoms_that_moved_over_0.3_bonds": 0, "Lowdin_charge_e": -0.19, "moment_added_to_the_cell_muB": 0.0, "atoms": ["P 0.00 0.00 0.00", "Mo -2.52 -0.13 -0.37", "Mo 2.52 -0.13 0.34", "Mo -1.26 2.06 1.05", "Mo 1.26 2.06 -1.06", "Mo -0.03 -0.12 2.67", "Mo 0.03 -0.12 -2.67", "Mo 1.26 -2.31 0.84", "Mo -1.25 -2.31 -0.87", "Mo 1.28 2.10 1.64", "Mo -1.27 2.10 -1.66", "Mo -1.35 -2.40 1.85", "Mo 1.35 -2.41 -1.88", "Mo -2.65 -0.16 2.36", "Mo 2.65 -0.16 -2.39", "Mo 2.60 -0.15 3.08", "Mo -2.59 -0.15 -3.10"]}, "in_the_perfect_crystal": {"nearest_atoms": "14 Mo at 2.69–3.13 Å", "ang_off_its_site": 0.0, "host_atoms_that_moved_over_0.3_bonds": 0, "Lowdin_charge_e": -0.19, "moment_added_to_the_cell_muB": 0.0, "atoms": ["P 0.00 0.00 0.00", "Mo -1.27 -2.19 0.90", "Mo 2.53 0.01 0.90", "Mo -2.53 0.00 -0.90", "Mo 1.27 -2.19 -0.90", "Mo 1.27 2.20 -0.90", "Mo -1.27 2.20 0.91", "Mo 0.00 0.01 -2.70", "Mo 0.00 0.00 2.70", "Mo -1.28 -2.20 -1.81", "Mo 1.27 -2.20 1.81", "Mo -1.27 2.21 -1.81", "Mo 1.27 2.21 1.81", "Mo 2.55 0.00 -1.81", "Mo -2.55 0.00 1.81"]}}, "run_times": ["PBEsol relaxation of the host alone in the dipole's cell, with a search for lower electronic states, in our DFT code (693 atoms): 229 s on one H100.", "a search of a defect's sites and shapes, with the learned potential PET-MAD, 2 runs (216 to 693 atoms): 85 to 87 s each on 16 vCPUs (AMD EPYC, Intel Xeon).", "PBEsol relaxation of the defect in the dipole's cell, with a search for lower electronic states, in our DFT code, 3 runs (693 atoms): 207 to 227 s each on one H100.", "PBEsol relaxation of the defect in the dipole's cell, with a search for lower electronic states, in our DFT code, 2 runs (693 atoms): 201 to 219 s each on one H200.", "PBEsol single point of the host alone in the dipole's cell, on a finer mesh, in our DFT code (693 atoms): 78 s on one H200.", "PBEsol single point of the defect in the dipole's cell, on a finer mesh, in our DFT code (693 atoms): 79 s on one H200.", "r²SCAN single point of the defect in the dipole's cell, with a search for lower electronic states, in our DFT code (693 atoms): 322 s on one H200.", "r²SCAN single point of the host alone in the dipole's cell, with a search for lower electronic states, in our DFT code (693 atoms): 332 s on one H200.", "RPBE single point of the defect in the dipole's cell, with a search for lower electronic states, in our DFT code (693 atoms): 183 s on one H200.", "RPBE single point of the host alone in the dipole's cell, with a search for lower electronic states, in our DFT code (693 atoms): 180 s on one H200.", "PBEsol relaxation of the host alone in the perfect supercell, with a search for lower electronic states, in our DFT code (216 atoms): 694 s on 16 vCPUs (AMD EPYC).", "PBEsol relaxation of the defect in the perfect supercell, with a search for lower electronic states, in our DFT code (216 atoms): 1,295 s on 16 vCPUs (AMD EPYC).", "PBEsol single point of the host alone in the perfect supercell, on a finer mesh, in our DFT code (216 atoms): 24 s on one H100.", "PBEsol single point of the defect in the perfect supercell, on a finer mesh, in our DFT code (216 atoms): 28 s on one H100.", "r²SCAN single point of the defect in the perfect supercell, with a search for lower electronic states, in our DFT code (216 atoms): 2,288 s on 16 vCPUs (AMD EPYC).", "r²SCAN single point of the host alone in the perfect supercell, with a search for lower electronic states, in our DFT code (216 atoms): 1,395 s on 16 vCPUs (AMD EPYC).", "RPBE single point of the defect in the perfect supercell, with a search for lower electronic states, in our DFT code (216 atoms): 1,281 s on 16 vCPUs (AMD EPYC).", "RPBE single point of the host alone in the perfect supercell, with a search for lower electronic states, in our DFT code (216 atoms): 748 s on 16 vCPUs (AMD EPYC)."]}